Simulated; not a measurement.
{"formula": "Sc5Mg4Pd2", "space_group": "Pbam", "property": "Bader charges", "method": {"name": "r²SCAN, with Bader's analysis of the density", "program": "our DFT code", "known_error": "In our tests on over 100 crystals, our DFT code's and VASP's mean charges of an element differed by 0.01 e in the median, and by about 0.3 e at most, in perchlorates, where our DFT code's match a calculation with all the electrons."}, "notes": ["Sites are numbered by element in the order of the structure's list, and are given only where an element's atoms differ by 0.05 e or more.", "A Bader charge is not an oxidation state: in a salt it's usually smaller, and in an alloy it also counts how the atoms share the space.", "Our own script averages the atoms' charges, and gives any maximum of the density on a bond between two like atoms of a non-metal or metalloid to those atoms.", "Electrons between the atoms, as in an electride, count as an atom's unless the density has a maximum there."], "values": {"mean_charges_e": {"Sc": 1.16, "Mg": 0.03, "Pd": -2.96}, "charges_of_unlike_sites_e": {"Sc1": 0.66, "Sc2": 1.14, "Sc3": 1.42, "Mg1": 0.38, "Mg2": -0.31}, "mean_basin_volumes_Å3": {"Sc": 15.7, "Mg": 20.5, "Pd": 37.3}}, "structure": {"cell": {"a": 7.83, "b": 17.969, "c": 3.346}, "sites": [["Sc", "2a", 0, 0, 0], ["Sc", "4g", 0.1296, 0.4156, 0], ["Sc", "4g", 0.2342, 0.7214, 0], ["Mg", "4h", 0.057, 0.8503, 0.5], ["Mg", "4h", 0.2011, 0.5678, 0.5], ["Pd", "4h", 0.0475, 0.3044, 0.5]], "relaxed_in": "r²SCAN", "starting_structure": "a guess, made by putting other elements into another crystal's structure, and relaxing or resizing it with learned potentials"}, "ground_state": {"method": "r²SCAN", "program": "our DFT code", "energy_above_hull_meV_per_atom": 0, "magnetic_order": "none"}, "run_times": {"this_property": ["Our DFT code, r²SCAN single point with Bader charges (22 atoms, 200 k-points): 32 s on 16 vCPUs (AMD EPYC)."]}}